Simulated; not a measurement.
{"formula": "CaY4Se5", "space_group": "R-3m", "property": "plasma frequency and Fermi velocity", "method": {"name": "r²SCAN", "program": "The DFT code and BoltzTraP2 26.3.1", "known_error": "In our tests on 28 metals, its plasma frequencies missed the measured ones by 13% in the median and were mostly too high, most of all in the magnets Fe and FeSn, at 1.7 and 2.6 times the measured."}, "notes": ["BoltzTraP2 interpolated the bands from 4807 irreducible k-points. The sums over the Fermi surface are at 300 K, without spin–orbit coupling. The plasma frequency is Drude's, unscreened. All electrons are taken to have one mean free path λ, which isn't calculated. Correlations that make electrons heavier are left out."], "structure": {"cell": {"a": 4.102, "c": 49.981}, "sites": [["Ca", "3a", 0, 0, 0], ["Y", "6c", 0, 0, 0.201], ["Y", "6c", 0, 0, 0.4028], ["Se", "3b", 0, 0, 0.5], ["Se", "6c", 0, 0, 0.1008], ["Se", "6c", 0, 0, 0.2988]], "relaxed_in": "r²SCAN", "starting_structure": "a guess, made by putting other elements into another crystal's structure, and relaxing or resizing it with learned potentials"}, "values": {"plasma_frequency_eV": 3.73, "rms_fermi_velocity_1e5_m_per_s": 5.82, "resistivity_times_mean_free_path_1e-16_ohm_m2": 23.0, "lowest_plasma_frequency_eV": 1.79, "highest_plasma_frequency_eV": 4.39, "resistivity_times_mean_free_path_along_best_axis_1e-16_ohm_m2": 17.0, "resistivity_times_mean_free_path_along_worst_axis_1e-16_ohm_m2": 78.0}, "ground_state": {"method": "r²SCAN", "program": "dft", "energy_above_hull_meV_per_atom": 1, "magnetic_order": "none"}, "notes_on_the_results": {"notes": ["The plasma frequency is 4.39 eV in the ab plane and 1.79 along c, with a root mean square of 3.73. On their own k-mesh, these sums have 0.38 states per eV and atom at the Fermi level.", "The resistivity times λ is 17.0 × 10⁻¹⁶ Ω m² in the ab plane and 78.0 along c, with a harmonic mean of 23.0."]}, "run_times": {"this_property": ["r²SCAN single point with band energies (10 atoms, 200 k-points, bands at 40 k-points): 18 s on 4 vCPUs (AMD EPYC).", "r²SCAN single point with band energies, 12 runs (10 atoms, 200 k-points): from 12 s (bands at 111 k-points) to 60 s (bands at 1,633 k-points) on 16 vCPUs, summing to 5.8 min.", "BoltzTraP2, band interpolation and Boltzmann transport, 5 runs (10 atoms, 6 bands): from 4 s (266 irreducible k-points) to 24 s (1,633 irreducible k-points) on 4 vCPUs (AMD EPYC), summing to 48 s.", "BoltzTraP2, band interpolation and Boltzmann transport (10 atoms, 6 bands, 4,807 irreducible k-points): 1.7 min on 32 vCPUs (AMD EPYC).", "Together these used 2.5 vCPU-hours."]}}